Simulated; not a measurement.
{"reaction": "MoH2Cp2 + Si(NH2)(OSiH3)3 → MoH(NH2)Cp2 + SiH(OSiH3)3", "site": "Si(NH2)(OSiH3)3 stands for an amino group on oxide. The surface is silicon oxynitride.", "what": "Exchange. It breaks Mo–H and Si–N, and makes Mo–N and Si–H.", "abbreviations": {"Cp": "cyclopentadienyl, C5H5"}, "about": "In area-selective deposition, unwanted growth often starts at a few sites or flaws of the surface that should stay bare. This is one first reaction at such a site, of a precursor, a fragment of one, an inhibitor, a co-reactant or a by-product. The second reactant is a small molecule that stands for one site of a surface, and its other groups only cap the bonds that would go on into the solid. It's free in the gas, so it lacks the solid's stiffness, crowding and neighbouring sites, and a cap that bends round and binds can set a value or a trend. Each molecule is taken as a monomer, though some dimerise, as many of Al's do. The entropies and rates are those of two free molecules, so they don't give a chance of sticking to a surface. The reaction was listed by rule, so the same pair may react faster in another way, and its molecules may never have been made. A complex may be held by a cap, and needn't be the lowest. Formulas show which atoms were joined at the start, and no multiple bonds.", "method": {"program": "PySCF 2.15.1, in Gaussian basis sets with density fitting. Elements beyond Kr have scalar-relativistic core potentials, and lighter ones no relativity.", "search": "The learned potential OrbMol-v2 searched each molecule's shapes, conformers and spins. It sought the path from random guesses with the bonds half made, and by drawing the free molecules together, and followed each saddle down on both sides. Isomers of one complex are taken to interconvert freely.", "structures": "The lowest few forms of each molecule and the lowest path's saddles were relaxed in ωB97X-D3(BJ), in def2-TZVP with def2-SVP on C and H. So were that path's intermediates, and the reactants' complex and the deepest one where the potential binds them by over 34 kJ/mol, in one whole spin. That functional also gave the harmonic vibrations (by finite differences), the dipoles, the Mayer bond orders and the Hirshfeld charges, whose free atoms are spherical, spin-restricted Hartree–Fock ones.", "energies": "Single points on those structures in def2-TZVPD, with no counterpoise correction. ωB97M-V is the main method, and each molecule has the spin that is lowest in it. Open shells are unrestricted, and so is a singlet saddle, pair's complex or molecule with a partly filled d shell, where ωB97X-D3(BJ) finds that lower. Those states were tested for stability only in that functional, from which the others start. The d⁰ molecules of Cr, Ru and Os were tested too, unless a doubt says otherwise, but are taken as open shells only where all four functionals prefer that by 8 kJ/mol or more, since exact exchange favours it. Other singlet molecules are restricted and untested. r²SCAN has no exact exchange, and usually puts barriers too low. Spin–orbit coupling is left out, but for the levels of free O, OH and halogen atoms, which are from separate first-order PBE0 runs in our DFT code.", "thermal_terms": "Ideal gases at 1 bar, of rigid rotors with unscaled harmonic vibrations, each in one conformer. The entropy of modes under about 100 cm⁻¹ is damped by Grimme's formula. All the methods share these terms.", "rates": "Transition-state theory from the free reactants over each saddle, with Eckart's tunnelling. That is in series with their meeting, as hard spheres 5 Å across, and with the products' parting, by detailed balance with such a meeting (or for a single product, with its falling apart at kT/h). They're forward rates, in the limit of high pressure, with any complex in a steady state. An error of 10 kJ/mol changes one eightfold at 300 °C. The shared entropies' error can be tenfold too, and isn't in the spread."}, "known_errors": ["Against measurements on small molecules, ωB97M-V missed three of our five marks. Its reaction enthalpies are off by 7 kJ/mol on average (8%) in 27 cases with no transition metal, which passed, and by 20 (24%) in 14 with one, which missed. Its 16 rates of abstraction are off threefold on average, which passed. Its 12 other rates are off twentyfold, and their changes between like cases by 106%, which missed. The worst are its only two of transition metals: Ti(NMe2)4 with NH3 is ten million times too slow, for no known reason, and Fe(CO)4 with H2, which changes spin, 20,000 times too fast. Its 20 activation energies are off by 7 kJ/mol (42%), which missed. In that order CCSD(T), which lacks that Ti case, is off by 6%, 16%, elevenfold, eightfold and 21%. Four more cases have no calculated rate. Nearly all the rates are of silanes and germanes, and none is of Mo, W, Ru, Rh or Ir, nor of an exchange between centres, a silylation, an addition to an oxo or a transfer of O.", "In 47 random cases with a rate, most of them small, a separate search from other random starts gave one over ten times higher in 1 (2%), by 300,000 times, and over ten times lower in 2.", "DFT refines only the potential's lowest saddle for a stage, unless that fails. ", "No site's model was checked against a measurement on a surface. So a small difference between two sites may be chance."], "molecules": {"MoH2Cp2": {"spin": "singlet", "reacting_bonds": ["Mo–H 1.67 Å, order 0.84"], "charges_e": ["Mo +0.35"], "dipole_D": 1.38, "symmetry_number": 2}, "Si(NH2)(OSiH3)3": {"spin": "singlet", "reacting_bonds": ["Si–N 1.70 Å, order 1.31"], "charges_e": ["Si +0.58"], "dipole_D": 1.16, "symmetry_number": 1}, "MoH(NH2)Cp2": {"spin": "singlet", "reacting_bonds": ["Mo–N 2.08 Å, order 0.96"], "charges_e": ["Mo +0.47"], "dipole_D": 2.04, "symmetry_number": 1}, "SiH(OSiH3)3": {"spin": "singlet", "reacting_bonds": ["Si–H 1.47 Å, order 0.97"], "charges_e": ["Si +0.56"], "dipole_D": 0.9, "symmetry_number": 3}}, "reaction_enthalpy_at_298_K_kJ_mol": {"ωB97M-V": 141.6, "PW6B95-D3(BJ)": 132.9, "PBE0-D3(BJ)": 139.6, "r²SCAN-D4": 135.3, "range": "8.7 kJ/mol, 6% of their mean size", "signs": "agree"}, "of_which_zero_point_kJ_mol": 3.3, "reaction_entropy_at_298_K_J_mol_K": -7.9, "ωB97M-V_reaction_free_energy_at_1_bar_kJ_mol": {"100 °C": 144.4, "200 °C": 145.1, "300 °C": 145.7, "400 °C": 146.4}, "paths": [{"whole_spin": "singlet", "tries": 224, "path": "The lowest that one search found. A lower one may exist.", "another_search": "Those tries were in two searches, and the other's path is 1.4 powers of ten slower at 300 °C in ωB97M-V.", "stages": [{"saddle_between": "the reactants' complex and the products' complex, by descents on the potential, whose saddle is like this one", "imaginary_mode_cm-1": "136i", "enthalpy_over_the_free_reactants_at_298_K_kJ_mol": {"ωB97M-V": 182.2, "PW6B95-D3(BJ)": 167.9, "PBE0-D3(BJ)": 170.1, "r²SCAN-D4": 169.9, "range": "14.3 kJ/mol, 8% of their mean size", "signs": "agree"}, "of_which_zero_point_kJ_mol": 13.9, "entropy_at_298_K_J_mol_K": -245.6, "parting": ["Mo–H 2.09 Å, order 0.28", "Si–N 1.89 Å, order 0.84"], "forming": ["Mo–N 2.17 Å, order 0.63", "Si–H 1.53 Å, order 0.69"], "other_bonds_between_the_two": ["Mo–Si 3.00 Å, order 0.22"], "charge_on_the_first_reactants_atoms_e": 0.31, "structure_Å": "Mo 0.00 0.00 0.00; C 1.85 0.77 -1.06; H 2.66 0.13 -1.42; C 0.67 1.13 -1.79; H 0.43 0.83 -2.81; C -0.07 2.03 -0.95; H -1.00 2.53 -1.21; C 0.66 2.23 0.26; H 0.35 2.84 1.10; C 1.84 1.46 0.18; H 2.58 1.37 0.98; C -2.34 -1.45 0.87; H -2.54 -1.89 1.85; C -1.27 -1.91 -0.04; H -0.78 -2.88 0.03; C -1.39 -1.15 -1.25; H -1.00 -1.42 -2.24; C -2.18 -0.02 -0.90; H -2.49 0.76 -1.60; C -2.88 -0.32 0.36; H -3.60 0.34 0.84; H -0.94 0.65 1.74; H 0.92 -1.18 -0.70; N 0.90 -0.80 1.80; H 1.89 -0.64 1.91; H 0.74 -1.79 1.91; Si -0.14 0.25 2.99; O -1.20 1.30 3.90; Si -2.39 2.30 3.43; H -2.06 2.97 2.13; H -3.67 1.57 3.22; H -2.60 3.35 4.46; O -0.56 -1.10 3.85; Si -1.63 -1.18 5.10; H -1.67 -2.61 5.51; H -3.00 -0.79 4.69; H -1.20 -0.38 6.27; O 1.22 1.15 3.36; Si 1.25 2.51 4.28; H 2.66 2.97 4.28; H 0.43 3.60 3.68; H 0.83 2.28 5.68"}], "lowest_complexes_found": [{"what": "the reactants' complex", "enthalpy_over_the_free_reactants_at_298_K_kJ_mol": {"ωB97M-V": -40.9, "PW6B95-D3(BJ)": -46.3, "PBE0-D3(BJ)": -40.0, "r²SCAN-D4": -35.0, "range": "11.3 kJ/mol, 28% of their mean size", "signs": "agree"}, "entropy_at_298_K_J_mol_K": -190.7, "parting": ["Mo–H 1.67 Å, order 0.80", "Si–N 1.69 Å, order 1.35"], "forming": ["Mo–N 3.98 Å, order 0.00", "Si–H 2.87 Å, order 0.04"], "charge_on_the_first_reactants_atoms_e": 0.09}]}], "rates": {"°C": [100, 200, 300, 400], "log10_rate_constant_cm3_per_molecule_and_s": {"ωB97M-V": [-44.7, -39.1, -35.4, -32.8], "PW6B95-D3(BJ)": [-42.7, -37.5, -34.1, -31.7], "PBE0-D3(BJ)": [-43.0, -37.8, -34.3, -31.9], "r²SCAN-D4": [-43.0, -37.8, -34.3, -31.9], "range": [2.0, 1.6, 1.3, 1.1]}, "ωB97M-V_log10_chance_per_collision": [-35.1, -29.5, -25.9, -23.3], "ωB97M-V_limited_at_300_°C_by": "a saddle", "ωB97M-V_tunnelling_factor_at_the_highest_saddle": [1.0, 1.0, 1.0, 1.0]}, "doubts": ["Some of these results are doubtful; see the notes after them."], "notes_on_the_results": {"doubts": ["On the potential the singlet saddle's descent towards the reactants stops in a strained form, about 179 kJ/mol over them. The way between the two wasn't sought, so the barrier may be higher."]}, "run_times": ["search over shapes, conformers and spins, with the learned potential OrbMol-v2, 3 runs (17 to 23 atoms): 65 to 127 s each on 4 vCPUs (AMD EPYC, Intel Xeon).", "ωB97X-D3(BJ) relaxations and vibrations, and single points in four functionals, in PySCF, 3 runs (17 to 25 atoms): 1,118 to 4,448 s each on 8 vCPUs (AMD EPYC).", "ωB97X-D3(BJ) relaxations and vibrations, and single points in four functionals, in PySCF (19 atoms): 1,183 s on 16 vCPUs (AMD EPYC).", "search over shapes, conformers and spins, with the learned potential OrbMol-v2 (25 atoms): 219 s on 16 vCPUs (AMD EPYC).", "search for a reaction's path, with the learned potential OrbMol-v2, 2 runs (42 atoms): 4,191 to 7,290 s each on 16 vCPUs (AMD EPYC).", "ωB97X-D3(BJ) saddle search and vibrations, and single points in four functionals, in PySCF, 2 runs (42 atoms): 14,346 to 16,470 s each on 32 vCPUs (AMD EPYC).", "ωB97X-D3(BJ) relaxation of a complex, its vibrations, and single points in four functionals, in PySCF, 2 runs (42 atoms): 15,071 to 23,884 s each on 32 vCPUs (AMD EPYC)."]}